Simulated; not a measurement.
{"formula": "Cs3Ta2Ni3S8", "space_group": "C2", "property": "magnetic ground state among collinear orders", "method": {"name": "r²SCAN+rVV10", "program": "dft", "known_error": "On insulators without a U in our tests, it told rightly whether a magnet has a net moment or is an antiferromagnet in 124 of 135, missed measured ordered moments by 0.4 μB on average, and gave an order to 9 of 22 that really have none. Its competing phases and elements may have used any of our builds. Put on one zero, their energies agreed within 0.13 meV per atom in nine of ten, but about one magnetic run in fifty ended in another state."}, "notes": ["The moments are spins alone, and a site's is that within a sphere whose radius is about 0.4 of its atom's shortest bond.", "A label such as Ni1 counts that element's sites, in the structure's order.", "The values with spin–orbit coupling rest on a further run, with no atom moved and the spins started along c. All the others leave it out.", "r²SCAN's large moments can open a gap in a chalcogenide or pnictide of Fe, Co or Ni that is really a metal, as FeSe is, though a real gap may also be over twice as wide."], "caution": "Some of these results are doubtful; see the notes after them.", "structure": {"cell": {"a": 19.89, "b": 5.531, "c": 7.766, "beta": 99.01}, "sites": [["Cs", "2a", 0, 0, 0], ["Cs", "4c", 0.169, 0.5162, 0.1966], ["Ni", "2b", 0, 0.2795, 0.5], ["Ni", "4c", 0.1243, 0.7676, 0.6695], ["Ta", "4c", 0.1294, 0.2686, 0.6844], ["S", "4c", 0.04, 0.5111, 0.7359], ["S", "4c", 0.0867, 0.0307, 0.4485], ["S", "4c", 0.1635, 0.0049, 0.907], ["S", "4c", 0.2141, 0.527, 0.6423]], "relaxed_in": "r²SCAN+rVV10", "starting_structure": "a guess, made by putting other elements into another crystal's structure, and relaxing or resizing it with learned potentials"}, "values": {"magnetic_order": "ferromagnetic", "kind_of_order_is_decided_in_this_method": false, "net_moment_μB_per_formula_unit": 3.0, "magnetisation_T": 0.083, "site_moments_μB": {"Ni1": 0.73, "Ni2": [0.9, 0.84], "Ta": -0.04, "S1": 0.05, "S2": 0.07, "S3": 0.04, "S4": 0.06}, "with_spin_orbit": {"sizes_of_spin_moments_μB": {"Ni": {"from": 0.73, "to": 0.9}}, "net_spin_moment_μB_per_formula_unit": 2.99}, "without_it_on_the_same_k_points": {"sizes_of_spin_moments_μB": {"Ni": {"from": 0.73, "to": 0.9}}, "net_spin_moment_μB_per_formula_unit": 3.0}, "list_of_orders": [{"order": "parallel spins", "energy_meV_per_magnetic_atom": 0}, {"order": "spins opposed in none of the Ni1–Ni2 pairs at 3.85 Å, none of the Ni2–Ni2 pairs at 6.60 Å and all at 7.01 Å", "energy_meV_per_magnetic_atom": 0.2}, {"order": "spins opposed in none of the Ni1–Ni2 pairs at 3.85 Å, all of the Ni2–Ni2 pairs at 6.60 Å and all at 7.01 Å", "energy_meV_per_magnetic_atom": 0.8}, {"order": "spins opposed in all of the Ni1–Ni2 pairs at 3.85 Å, half of the Ni2–Ni2 pairs at 6.60 Å and half at 7.01 Å", "energy_meV_per_magnetic_atom": 15.0}]}, "ground_state": {"method": "r²SCAN+rVV10", "program": "dft", "energy_above_hull_meV_per_atom": 36}, "notes_on_the_results": {"notes": ["By their coarse meshes of k-points, the list's energies can be several meV off.", "The crystal's relaxation moved far from the starting structure.", "The magnetic order is undecided, since an order that lay near or below parallel spins in rougher runs has no final run on this structure. The values are for the lowest that has one.", "This is the lowest state found from 20 collinear starts. The list's distances and energies, per Ni, are from rougher runs with fewer k-points, on the structure to which parallel spins first relaxed. With the full k-points, and relaxed only where that promised a gain, the best other state of short period lies 11.0 meV per Ni higher. An order that turns over less often, as with two layers up and two down, or unevenly, as with one spin in four, lies closer to parallel spins, at +7.8 meV per Ni with the full k-points, but isn't counted as the best other state. The list leaves out further states, from +0.9 up.", "Parallel spins gain 10.8 meV per Ni by a distortion that changes the crystal's symmetry, to which an opposed order led.", "A distortion to a lower symmetry strains the crystal by up to 0.5% and shifts atoms by up to 0.03 Å, which is averaged out in the structure that is given. Before that averaging, Ni1 has 4 S (1 at 2.26 and 3 at 2.29 Å).", "Another order, which lay 0.2 meV per Ni above parallel spins in the rougher runs, has no final run on this state's structure. So their lead may be smaller."]}}